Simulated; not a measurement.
{"material": "Fd-3m Si(100) on C2/m As₂Te₃(001)", "family": "junctions of semiconductors and insulators", "design": {"substrate": "As2Te3", "film": "Si", "fit": 1}, "method": "One abrupt interface between two stoichiometric slabs in vacuum, at 0 K, with the film strained to the substrate. Indices are on the axes of each space group's standard setting. Each crystal was relaxed beforehand in r²SCAN+rVV10 in VASP. The learned potential PET-MAD ranked its faces and endings, and with D3 chose the arrangement, and but for magnetic metals and some other magnets set the film's thinning and inner displacements and each slab's far face, which DFT holds as they are. r²SCAN+rVV10 in our DFT code (PAW, 480 eV, dipole correction) relaxed up to 6 Å on each side of the interface, and the same atoms of each slab alone, for up to three pairs of endings. The values are those of the pair with the highest work of separation less the cost of its two cuts, which is the potential's less what the bare slabs gain in DFT. Band edges are those of the unstrained bulk crystals in HSE06, plus any spin–orbit shift from r²SCAN in VASP, lined up by the atoms' potentials in each slab's middle, and followed to the interface along any field there.", "check_against_measurements": {"summary": "The valence offsets were compared with published measurements on 103 pairs, whatever face was measured, and the conduction offsets on 40, many of them derived from measured gaps. They were 0.91 and 0.93 eV off (root mean square). Half of the valence offsets were within 0.38 eV, but 19 missed by over 1 eV, and the worst by 3.9 eV. Sorted afterwards, those with a face that is said to be made neutral by a partly filled plane, or with a warning of a field, did no better than predicting no change, and those with a gap of over 6 eV were about 1.2 eV off. The work and the dipole are unchecked. About a fifth of the library was added after this comparison: most of its magnets, ordered alloys and semimetals, every crystal of over 24 atoms, and those with Pr, Nd or a noble gas.", "properties": {"valence offset": {"bar": "missed, with a mean error in a change of 0.92 eV, against a bar of 0.35 and 1.76 for predicting no change", "least_change_taken_as_resolved": "0.95 eV"}, "conduction offset": {"bar": "missed, with a mean error in a change of 0.70 eV, against a bar of 0.35 and 1.42 for predicting no change", "least_change_taken_as_resolved": "0.95 eV"}}}, "known_limit": "Our DFT code often warns that a k-mesh, which is shifted off Γ, lacks the crystal's symmetry. For 107 bulk crystals with that warning, the HSE06 gaps were within 0.1 eV of VASP's. Its effect on the slabs is untested.", "warnings": ["Spin–orbit coupling may close or invert As₂Te₃'s gap, which these edges don't allow for, so they may be out by a few tenths of an eV.", "Nothing tests how far the two crystals would react in time, or whether this interface could be grown. Other faces, endings or oxygen contents can give very different values."], "caution": "Some of these results are doubtful; see the notes after them.", "substrate": {"formula": "As2Te3", "space_group": "C2/m", "lattice_lengths_A": [14.653, 4.022, 10.022], "face": "(001)", "cells_in_the_ending": 1, "outer_planes_before_relaxing": "As, Te at 1.0 Å, Te at 1.5 Å, As at 3.0 Å", "on_the_relaxed_bare_face": "each element's outermost atom lies at a depth of 0.0 Å for As and 0.8 Å for Te", "hse06_gap_eV": 0.67, "r2scan_rvv10_gap_without_spin_orbit_coupling_eV": 0.57, "spin_orbit_coupling_included": true, "bare_ionisation_energy_eV": 4.89, "bare_electron_affinity_eV": 4.22}, "film": {"formula": "Si", "space_group": "Fd-3m", "lattice_lengths_A": [5.431, 5.431, 5.431], "face": "(100)", "cells_in_the_ending": 1, "outer_planes_before_relaxing": "Si, Si at 1.4 Å, Si at 2.7 Å", "note": "The lattice lengths are the unstrained crystal's, and the bare levels the strained film's.", "hse06_gap_eV": 1.12, "r2scan_rvv10_gap_without_spin_orbit_coupling_eV": 0.72, "spin_orbit_coupling_included": false, "bare_ionisation_energy_eV": 5.36, "bare_electron_affinity_eV": 4.25}, "fit": "6 cells of Si(100) on 3 of As₂Te₃(001), with [01-1] along [1-10], in 88.4 Å² and 204 atoms; the film is strained by +2.8% and −2.8% in the plane and +0.2% along its normal", "values": {"valence_offset_eV": -0.27, "conduction_offset_eV": 0.18, "work_of_separation_J_per_m2": 1.46, "shortest_distance_across_A": 2.37, "interface_dipole_eV": 0.2, "alignment": "straddling (type I), with the lower conduction edge in As₂Te₃ and the higher valence edge in As₂Te₃"}, "standard_errors": {}, "definitions": {"valence_offset_eV": "The film's valence edge less the substrate's.", "conduction_offset_eV": "The film's conduction edge less the substrate's.", "work_of_separation_J_per_m2": "The energy to part the interface into two relaxed slabs, with the film still strained.", "shortest_distance_across_A": "The shortest distance between an atom of the substrate and one of the film.", "interface_dipole_eV": "How far joining raises the film's levels against the substrate's, from where a common vacuum level puts them."}, "search": ["the learned potential PET-MAD, with D3's dispersion, relaxed 32 placings, and has a work of separation of 1.50 J/m² for this one", "As₂Te₃ ends, before relaxing and in one cell of its face, in As, Te at 1.0 Å, Te at 1.5 Å, As at 3.0 Å", "Si ends, before relaxing and in one cell of its face, in Si, Si at 1.4 Å, Si at 2.7 Å", "the far face of Si, away from the interface, is capped with hydrogen, which the count of atoms includes"], "other_endings": [], "bonding": "shortest distance across 2.37 Å (Si–As, the film's atom first); contacts within 1.17 times their covalent radii and 0.7 Å of both atoms' shortest: Si–As 5.7 per nm² at 2.37–2.43 Å, Si–Te 5.7 per nm² at 2.56–2.67 Å", "structure": {"cell_A": [[2.011, 7.327, 0.0], [-12.065, 0.0, 0.0], [0.0, 0.0, 67.2]], "symbols": "As Te Te As Te Te As Te Te As As Te Te As Te Te As Te Te As As Te Te As Te Te As Te Te As As Te Te As Te Te As Te Te As As Te Te As Te Te As Te Te As As Te Te As Te Te As Te Te As As Te Te As Te Te As Te Te As As Te Te As Te Te As Te Te As As Te Te As Te Te As Te Te As Si Si Si Si Si Si Si Si Si Si Si Si Si Si Si Si Si H H Si Si Si Si Si Si Si Si Si Si Si Si Si Si Si Si Si H H Si Si Si Si Si Si Si Si Si Si Si Si Si Si Si Si Si H H Si Si Si Si Si Si Si Si Si Si Si Si Si Si Si Si Si H H Si Si Si Si Si Si Si Si Si Si Si Si Si Si Si Si Si H H Si Si Si Si Si Si Si Si Si Si Si Si Si Si Si Si Si H H", "substrate_atoms": 90, "positions_from_the_learned_potential_A": [[-6.02, 6.98, 6.91], [-8.04, 2.1, 7.76], [-8.03, 5.91, 8.35], [-6.04, 1.3, 9.73], [-6.03, 3.81, 10.83], [-8.04, 0.3, 11.48], [-8.04, 2.82, 12.58], [-8.04, 5.44, 14.04], [-6.03, 1.92, 14.51], [-6.03, 4.35, 15.54], [-8.04, 0.54, 16.79], [-8.04, 2.98, 17.82], [-8.04, 6.78, 18.29], [-6.03, 2.07, 19.75], [-6.03, 4.61, 20.83], [-8.04, 1.1, 21.48], [-8.04, 3.63, 22.57], [-8.04, 6.25, 24.03], [-6.03, 2.73, 24.5], [-6.03, 5.16, 25.53], [-8.04, 1.35, 26.78], [-8.04, 3.79, 27.81], [-6.03, 0.26, 28.28], [-6.03, 2.88, 29.74], [-6.09, 5.46, 30.82], [-8.06, 2.02, 31.57], [-8.02, 4.56, 32.43], [-10.15, 0.02, 34.86], [-5.97, 2.34, 35.74], [-5.14, 5.6, 35.87], [-2.0, 6.98, 6.91], [-4.02, 2.1, 7.76], [-4.01, 5.91, 8.35], [-2.01, 1.3, 9.73], [-2.01, 3.81, 10.83], [-4.02, 0.3, 11.48], [-4.02, 2.82, 12.58], [-4.02, 5.44, 14.04], [-2.01, 1.92, 14.51], [-2.01, 4.35, 15.54], [-4.02, 0.54, 16.79], [-4.02, 2.98, 17.82], [-4.02, 6.78, 18.29], [-2.01, 2.07, 19.75], [-2.01, 4.61, 20.83], [-4.02, 1.1, 21.48], [-4.02, 3.63, 22.57], [-4.02, 6.25, 24.03], [-2.01, 2.73, 24.5], [-2.01, 5.16, 25.53], [-4.02, 1.35, 26.78], [-4.02, 3.79, 27.81], [-2.01, 0.26, 28.28], [-2.01, 2.88, 29.74], [-2.05, 5.4, 30.98], [-4.08, 1.83, 31.35], [-3.94, 4.6, 32.71], [-4.13, 7.04, 33.97], [-2.06, 3.38, 34.48], [-1.43, 5.42, 35.97], [-10.04, 6.98, 6.91], [0.0, 2.1, 7.76], [0.01, 5.91, 8.35], [-10.06, 1.3, 9.73], [-10.05, 3.81, 10.83], [-0.0, 0.3, 11.48], [-0.0, 2.82, 12.58], [-0.0, 5.44, 14.04], [-10.05, 1.92, 14.51], [-10.05, 4.35, 15.54], [-0.0, 0.54, 16.79], [-0.0, 2.98, 17.82], [0.0, 6.78, 18.29], [-10.05, 2.07, 19.75], [-10.05, 4.61, 20.83], [-0.0, 1.1, 21.48], [-0.0, 3.63, 22.57], [-0.0, 6.25, 24.03], [-10.05, 2.73, 24.5], [-10.05, 5.16, 25.53], [-0.0, 1.35, 26.78], [-0.0, 3.79, 27.81], [-10.05, 0.26, 28.28], [-10.05, 2.88, 29.74], [-10.0, 5.44, 30.84], [0.1, 1.93, 31.46], [-0.04, 4.58, 32.56], [-2.03, 0.15, 33.38], [-10.0, 3.61, 35.7], [1.39, 6.92, 35.45], [-8.03, 3.37, 58.91], [-6.29, 2.45, 57.63], [-6.79, 0.63, 56.26], [-8.63, 1.25, 54.91], [-8.12, 3.08, 53.54], [-6.28, 2.47, 52.2], [-6.78, 0.64, 50.82], [-8.63, 1.25, 49.48], [-8.12, 3.08, 48.1], [-6.28, 2.47, 46.76], [-6.78, 0.64, 45.38], [-8.63, 1.25, 44.04], [-8.12, 3.08, 42.66], [-6.29, 2.49, 41.31], [-6.81, 0.65, 39.95], [-8.6, 1.22, 38.52], [-8.01, 3.05, 37.21], [-7.56, 4.76, 59.12], [-8.23, 2.85, 60.29], [-7.02, 7.03, 58.91], [-5.28, 6.12, 57.63], [-5.79, 4.29, 56.26], [-7.62, 4.92, 54.91], [-7.12, 6.75, 53.54], [-5.28, 6.14, 52.2], [-5.78, 4.3, 50.82], [-7.62, 4.92, 49.48], [-7.12, 6.75, 48.1], [-5.28, 6.14, 46.76], [-5.78, 4.3, 45.38], [-7.62, 4.92, 44.04], [-7.12, 6.75, 42.66], [-5.28, 6.13, 41.31], [-5.78, 4.31, 39.91], [-7.59, 4.97, 38.49], [-6.92, 6.73, 37.02], [-8.56, 1.09, 59.12], [-7.22, 6.52, 60.29], [0.35, 4.59, 58.91], [-9.97, 3.68, 57.63], [-10.48, 1.85, 56.26], [-0.25, 2.47, 54.91], [0.25, 4.3, 53.54], [-9.97, 3.69, 52.2], [-10.47, 1.86, 50.82], [-0.25, 2.47, 49.48], [0.25, 4.3, 48.1], [-9.97, 3.69, 46.76], [-10.47, 1.86, 45.38], [-0.25, 2.47, 44.04], [0.25, 4.3, 42.66], [-9.97, 3.7, 41.25], [-10.49, 1.84, 39.85], [-0.33, 2.48, 38.56], [0.22, 4.38, 37.34], [0.82, 5.98, 59.12], [0.15, 4.07, 60.29], [-0.66, 0.92, 58.91], [-10.98, 0.01, 57.63], [-9.47, 5.51, 56.26], [0.76, 6.14, 54.91], [-0.75, 0.64, 53.54], [-10.97, 0.03, 52.2], [-9.47, 5.53, 50.82], [0.76, 6.14, 49.48], [-0.75, 0.64, 48.1], [-10.97, 0.03, 46.76], [-9.47, 5.53, 45.38], [0.76, 6.14, 44.04], [-0.75, 0.64, 42.66], [-10.96, 0.05, 41.3], [-9.45, 5.58, 39.88], [0.71, 6.26, 38.64], [-1.51, 0.89, 37.26], [-0.18, 2.31, 59.12], [-0.86, 0.41, 60.29], [-3.34, 5.81, 58.91], [-1.6, 4.9, 57.63], [-2.1, 3.07, 56.26], [-3.93, 3.7, 54.91], [-3.43, 5.53, 53.54], [-1.59, 4.92, 52.2], [-2.09, 3.08, 50.82], [-3.94, 3.69, 49.48], [-3.43, 5.53, 48.1], [-1.59, 4.92, 46.76], [-2.09, 3.08, 45.38], [-3.94, 3.69, 44.04], [-3.43, 5.53, 42.66], [-1.59, 4.9, 41.39], [-2.06, 3.08, 40.04], [-3.87, 3.64, 38.68], [-3.32, 5.5, 37.4], [-2.86, 7.2, 59.12], [-3.54, 5.29, 60.29], [-4.34, 2.14, 58.91], [-2.6, 1.23, 57.63], [-1.09, 6.73, 56.26], [-4.94, 0.03, 54.91], [-4.44, 1.86, 53.54], [-2.59, 1.25, 52.2], [-1.09, 6.75, 50.82], [-4.94, 0.03, 49.48], [-4.44, 1.86, 48.1], [-2.59, 1.25, 46.76], [-1.09, 6.75, 45.38], [-4.94, 0.03, 44.04], [-4.44, 1.86, 42.66], [-2.59, 1.24, 41.37], [-1.1, 6.71, 40.06], [-4.92, 0.03, 38.71], [-3.97, 1.7, 37.38], [-3.87, 3.54, 59.12], [-4.54, 1.63, 60.29]], "relaxed_positions_A": [[-6.02, 6.98, 6.91], [-8.04, 2.1, 7.76], [-8.03, 5.91, 8.35], [-6.04, 1.3, 9.73], [-6.03, 3.81, 10.83], [-8.04, 0.3, 11.48], [-8.04, 2.82, 12.58], [-8.04, 5.44, 14.04], [-6.03, 1.92, 14.51], [-6.03, 4.35, 15.54], [-8.04, 0.54, 16.79], [-8.04, 2.98, 17.82], [-8.04, 6.78, 18.29], [-6.03, 2.07, 19.75], [-6.03, 4.61, 20.83], [-8.04, 1.1, 21.48], [-8.04, 3.63, 22.57], [-8.04, 6.25, 24.03], [-6.03, 2.73, 24.5], [-6.03, 5.16, 25.53], [-8.04, 1.35, 26.78], [-8.04, 3.79, 27.81], [-6.03, 0.26, 28.28], [-6.03, 2.88, 29.74], [-6.06, 5.48, 30.75], [-8.05, 2.06, 31.57], [-8.03, 4.61, 32.34], [-10.13, 0.01, 34.86], [-6.0, 2.37, 35.79], [-5.14, 5.61, 35.81], [-2.0, 6.98, 6.91], [-4.02, 2.1, 7.76], [-4.01, 5.91, 8.35], [-2.01, 1.3, 9.73], [-2.01, 3.81, 10.83], [-4.02, 0.3, 11.48], [-4.02, 2.82, 12.58], [-4.02, 5.44, 14.04], [-2.01, 1.92, 14.51], [-2.01, 4.35, 15.54], [-4.02, 0.54, 16.79], [-4.02, 2.98, 17.82], [-4.02, 6.78, 18.29], [-2.01, 2.07, 19.75], [-2.01, 4.61, 20.83], [-4.02, 1.1, 21.48], [-4.02, 3.63, 22.57], [-4.02, 6.25, 24.03], [-2.01, 2.73, 24.5], [-2.01, 5.16, 25.53], [-4.02, 1.35, 26.78], [-4.02, 3.79, 27.81], [-2.01, 0.26, 28.28], [-2.01, 2.88, 29.74], [-2.02, 5.48, 30.9], [-4.06, 1.89, 31.38], [-3.83, 4.68, 32.72], [-4.0, 7.11, 33.97], [-2.01, 3.41, 34.43], [-1.44, 5.43, 35.98], [-10.04, 6.98, 6.91], [0.0, 2.1, 7.76], [0.01, 5.91, 8.35], [-10.06, 1.3, 9.73], [-10.05, 3.81, 10.83], [-0.0, 0.3, 11.48], [0.0, 2.82, 12.58], [0.0, 5.44, 14.04], [-10.05, 1.92, 14.51], [-10.05, 4.35, 15.54], [0.0, 0.54, 16.79], [0.0, 2.98, 17.82], [0.0, 6.78, 18.29], [-10.05, 2.07, 19.75], [-10.05, 4.61, 20.83], [0.0, 1.1, 21.48], [0.0, 3.63, 22.57], [0.0, 6.25, 24.03], [-10.05, 2.73, 24.5], [-10.05, 5.16, 25.53], [0.0, 1.35, 26.78], [0.0, 3.79, 27.81], [-10.05, 0.26, 28.28], [-10.05, 2.88, 29.74], [-10.01, 5.48, 30.71], [0.08, 1.97, 31.44], [-0.02, 4.7, 32.5], [-2.07, 0.14, 33.41], [-10.02, 3.55, 35.73], [1.4, 6.91, 35.46], [-8.04, 3.4, 58.95], [-6.3, 2.49, 57.67], [-6.8, 0.66, 56.3], [-8.64, 1.28, 54.96], [-8.14, 3.11, 53.59], [-6.29, 2.5, 52.24], [-6.8, 0.67, 50.87], [-8.64, 1.28, 49.52], [-8.14, 3.11, 48.15], [-6.29, 2.5, 46.8], [-6.8, 0.67, 45.43], [-8.64, 1.28, 44.08], [-8.14, 3.11, 42.71], [-6.31, 2.51, 41.35], [-6.83, 0.67, 39.98], [-8.63, 1.23, 38.55], [-8.03, 3.09, 37.29], [-7.57, 4.79, 59.17], [-8.24, 2.88, 60.33], [-7.04, 7.06, 58.95], [-5.29, 6.15, 57.67], [-5.8, 4.32, 56.3], [-7.63, 4.95, 54.96], [-7.13, 6.78, 53.59], [-5.29, 6.17, 52.24], [-5.79, 4.33, 50.87], [-7.63, 4.95, 49.52], [-7.13, 6.78, 48.15], [-5.29, 6.17, 46.8], [-5.79, 4.33, 45.43], [-7.63, 4.95, 44.08], [-7.13, 6.78, 42.71], [-5.29, 6.15, 41.35], [-5.81, 4.33, 39.94], [-7.6, 5.02, 38.52], [-6.89, 6.75, 37.03], [-8.57, 1.12, 59.17], [-7.24, 6.55, 60.33], [0.34, 4.62, 58.95], [-9.99, 3.71, 57.67], [-10.49, 1.88, 56.3], [-0.26, 2.5, 54.96], [0.24, 4.33, 53.59], [-9.98, 3.72, 52.24], [-10.48, 1.89, 50.87], [-0.26, 2.5, 49.52], [0.24, 4.33, 48.15], [-9.98, 3.72, 46.8], [-10.48, 1.89, 45.43], [-0.26, 2.5, 44.08], [0.24, 4.33, 42.71], [-9.99, 3.74, 41.27], [-10.51, 1.86, 39.88], [-0.35, 2.51, 38.59], [0.22, 4.4, 37.36], [0.81, 6.01, 59.17], [0.14, 4.1, 60.33], [-0.67, 0.95, 58.95], [-10.99, 0.04, 57.67], [-9.48, 5.54, 56.3], [0.74, 6.17, 54.96], [-0.76, 0.67, 53.59], [-10.99, 0.06, 52.24], [-9.48, 5.56, 50.87], [0.74, 6.17, 49.52], [-0.76, 0.67, 48.15], [-10.99, 0.06, 46.8], [-9.48, 5.56, 45.43], [0.74, 6.17, 44.08], [-0.76, 0.67, 42.71], [-10.97, 0.08, 41.35], [-9.47, 5.63, 39.91], [0.69, 6.3, 38.65], [-1.54, 0.95, 37.25], [-0.19, 2.34, 59.17], [-0.87, 0.44, 60.33], [-3.35, 5.84, 58.95], [-1.61, 4.93, 57.67], [-2.11, 3.1, 56.3], [-3.95, 3.73, 54.96], [-3.45, 5.56, 53.59], [-1.6, 4.95, 52.24], [-2.1, 3.11, 50.87], [-3.95, 3.72, 49.52], [-3.45, 5.56, 48.15], [-1.6, 4.95, 46.8], [-2.1, 3.11, 45.43], [-3.95, 3.72, 44.08], [-3.45, 5.56, 42.71], [-1.6, 4.93, 41.43], [-2.07, 3.11, 40.08], [-3.89, 3.67, 38.73], [-3.35, 5.49, 37.39], [-2.88, 7.23, 59.17], [-3.55, 5.32, 60.33], [-4.36, 2.17, 58.95], [-2.61, 1.26, 57.67], [-1.11, 6.76, 56.3], [-4.95, 0.06, 54.96], [-4.45, 1.89, 53.59], [-2.61, 1.28, 52.24], [-1.1, 6.78, 50.87], [-4.95, 0.06, 49.52], [-4.45, 1.89, 48.15], [-2.61, 1.28, 46.8], [-1.1, 6.78, 45.43], [-4.95, 0.06, 44.08], [-4.45, 1.89, 42.71], [-2.61, 1.27, 41.4], [-1.12, 6.74, 40.08], [-4.94, 0.03, 38.73], [-4.0, 1.73, 37.44], [-3.88, 3.57, 59.17], [-4.55, 1.66, 60.33]], "largest_force_eV_per_A": 0.046}, "notes_on_the_results": {"warnings": ["The joined cell has rearranged, moving an atom of Te in As₂Te₃ by 1.7 Å, and another search could end elsewhere.", "The crystals have begun to react or mix, and the values include that. These atoms have lost at least half of their shortest bonds to their own crystal, and are bonded to the other: 3 Te of As₂Te₃ (from As to Si) and 1 As of As₂Te₃ (from Te to Si)."]}, "run_times": ["structure search with the learned potential PET-MAD and D3 (204 atoms): 514 s on 16 vCPUs (AMD EPYC).", "r²SCAN+rVV10 potentials and edges of a bulk crystal in our DFT code, 2 runs (2 to 10 atoms): 5 to 6 s each on 16 vCPUs (AMD EPYC, Intel Xeon).", "HSE06 band edges of a bulk crystal in our DFT code, 2 runs (2 to 10 atoms): 6 to 19 s each on 16 vCPUs (AMD EPYC, Intel Xeon).", "r²SCAN+rVV10 relaxation of a slab in our DFT code, 3 runs (90 to 204 atoms): 144 to 761 s each on 16 vCPUs (AMD EPYC).", "r²SCAN+rVV10 single point of a slab in our DFT code, 3 runs (90 to 204 atoms): 50 to 374 s each on 16 vCPUs (AMD EPYC)."]}